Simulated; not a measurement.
{"series": "Adsorption of the hydrides of Si, P, S and Cl on β-Si₃N₄(0001) with 6.0 Cl and 6.0 NH per nm²", "what_changes": "the element", "about": "These values are gathered from the members' own records, and the series may have further members that aren't given here. A pair of members is compared in the methods that have both. The methods disagree on it if two put it in opposite orders, each by more than any stated margin, and it's otherwise too close to tell if one is within that margin. Signs are counted likewise. A percentage is null where the mean size is within the margin. Agreement between methods doesn't show that they're right.", "quantities": [{"quantity": "adsorption energy, in eV", "methods_and_checks": ["Plane-wave PAW DFT, with one adsorbate in a periodic slab's cell. A learned potential proposed the poses, r²SCAN+rVV10 relaxed the best, and the other functionals took its lowest structure, which they relaxed again on metals and left as it was elsewhere, so another form may be lower in them. Each value is for the lowest structure found in which the adsorbate stays whole, counted from the clean slab and the free adsorbate, and is negative for binding. A member that reacted in every start, or in effect in its lowest structure, is missing. Reactions weren't searched for and no barrier was calculated, so a member with no remark on a lower product may be only metastable too. Members can also differ in their cell, as each one's coverage shows, and unlike surfaces in their slab's thickness and in how fully they're ended."], "members": [{"member": "SiH4", "note": "0.7 per nm²; no bond to the surface; its class is unchecked against measurements", "r²SCAN+rVV10": -0.14, "rev-vdW-DF2": -0.14, "RPBE-D3": -0.16, "HSE06-D3": -0.2, "ωB97M-V": -0.17}, {"member": "PH3", "note": "0.7 per nm²; no bond to the surface; its class is unchecked against measurements", "r²SCAN+rVV10": -0.15, "rev-vdW-DF2": -0.15, "RPBE-D3": -0.16, "HSE06-D3": -0.21, "ωB97M-V": -0.18}, {"member": "H2S", "note": "0.7 per nm²; no bond to the surface; its class is unchecked against measurements", "r²SCAN+rVV10": -0.16, "rev-vdW-DF2": -0.15, "RPBE-D3": -0.17, "HSE06-D3": -0.2, "ωB97M-V": -0.17}, {"member": "HCl", "note": "0.7 per nm²; hydrogen-bonded; its class is unchecked against measurements", "r²SCAN+rVV10": -0.16, "rev-vdW-DF2": -0.15, "RPBE-D3": -0.17, "HSE06-D3": -0.18, "ωB97M-V": -0.16}], "agreement": {"margin": 0.05, "all methods": {"on_each_member's_sign": {"agree": 4, "disagree": 0}, "on_each_pair's_order": {"agree": 0, "disagree": 0, "too_close_to_tell": 6}}, "rev-vdW-DF2 against r²SCAN+rVV10": {"on_each_member's_sign": {"agree": 4, "disagree": 0}, "on_each_pair's_order": {"agree": 0, "disagree": 0, "too_close_to_tell": 6}, "mean_difference": 0.005, "mean_absolute_difference_as_percent_of_the_mean_size": 3.3, "mean_absolute_difference_in_changes_between_members_as_percent_of_their_mean_size": null}, "RPBE-D3 against r²SCAN+rVV10": {"on_each_member's_sign": {"agree": 4, "disagree": 0}, "on_each_pair's_order": {"agree": 0, "disagree": 0, "too_close_to_tell": 6}, "mean_difference": -0.0125, "mean_absolute_difference_as_percent_of_the_mean_size": 8.2, "mean_absolute_difference_in_changes_between_members_as_percent_of_their_mean_size": null}, "HSE06-D3 against r²SCAN+rVV10": {"on_each_member's_sign": {"agree": 4, "disagree": 0}, "on_each_pair's_order": {"agree": 0, "disagree": 0, "too_close_to_tell": 6}, "mean_difference": -0.045, "mean_absolute_difference_as_percent_of_the_mean_size": 29.5, "mean_absolute_difference_in_changes_between_members_as_percent_of_their_mean_size": null}, "ωB97M-V against r²SCAN+rVV10": {"on_each_member's_sign": {"agree": 4, "disagree": 0}, "on_each_pair's_order": {"agree": 0, "disagree": 0, "too_close_to_tell": 6}, "mean_difference": -0.0175, "mean_absolute_difference_as_percent_of_the_mean_size": 11.5, "mean_absolute_difference_in_changes_between_members_as_percent_of_their_mean_size": null}}}]}